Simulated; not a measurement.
{"formula": "FrUZrTe5", "space_group": "Pmma", "property": "Bader charges", "method": {"name": "r²SCAN+rVV10, with Bader's analysis of the density", "program": "our DFT code", "known_error": "In our tests on over 100 crystals, our DFT code's and VASP's mean charges of an element differed by 0.01 e in the median, and by about 0.3 e at most, in perchlorates, where our DFT code's match a calculation with all the electrons."}, "notes": ["Sites are numbered by element in the order of the structure's list, and are given only where an element's atoms differ by 0.05 e or more.", "A Bader charge is not an oxidation state: in a salt it's usually smaller, and in an alloy it also counts how the atoms share the space.", "Our own script averages the atoms' charges, and gives any maximum of the density on a bond between two like atoms of a non-metal or metalloid to those atoms.", "Electrons between the atoms, as in an electride, count as an atom's unless the density has a maximum there.", "The values leave out spin–orbit coupling.", "The remaining notes are on the crystal's structure and ground state.", "Nearly all the compounds of Fr from which the hull is built are copies of like elements' compounds, so a missing competing phase is likelier than usual.", "A partly filled 5f shell has several states in r²SCAN, and a calculation can end in one that is up to 0.1 eV per atom above the lowest, with another gap and another ranking of the magnetic orders. In our tests, r²SCAN's volumes for metals with moments on uranium ran from 4% too small to 7% too large.", "DFT can miss strong correlation in the 5f bands of uranium, so the real states at the Fermi level may be quite different.", "r²SCAN+rVV10 can give a metal moments that are too large, or that the real one lacks, and can choose the wrong order."], "caution": "The crystal's structure or ground state is in some doubt; see the notes after the results.", "structure": {"cell": {"a": 6.309, "b": 8.47, "c": 10.634}, "sites": [["Fr", "2e", 0.25, 0, 0.2123], ["U", "2f", 0.25, 0.5, 0.662], ["Zr", "2b", 0, 0.5, 0], ["Te", "2f", 0.25, 0.5, 0.2278], ["Te", "4h", 0, 0.2498, 0.5], ["Te", "4k", 0.25, 0.2526, 0.8804]], "relaxed_in": "r²SCAN+rVV10", "starting_structure": "a guess, made by putting other elements into another crystal's structure, with its cell estimated from like compounds, by learned potentials and a fit to DFT's volumes"}, "values": {"mean_charges_e": {"Fr": 0.8, "U": 1.72, "Zr": 1.6, "Te": -0.82}, "charges_of_unlike_sites_e": {"Te1": -0.97, "Te2": -0.6, "Te3": -0.97}, "mean_basin_volumes_Å3": {"Fr": 41.8, "U": 22.3, "Zr": 14.8, "Te": 40.9}}, "ground_state": {"method": "r²SCAN+rVV10", "program": "our DFT code", "energy_above_hull_meV_per_atom": 0, "magnetic_order": "ferromagnetic", "kind_of_order_is_decided_in_this_method": false}, "notes_on_the_results": {"notes": ["The remaining notes are on the crystal's structure and ground state.", "The ground state's moments on uranium are the spins alone, without the orbital moments that spin–orbit coupling brings. The real moments on uranium, and their order, may be quite different, and in many such metals they vanish.", "The magnetic order is undecided, since the lowest states are too close to rank with confidence."]}, "run_times": {"this_property": ["Our DFT code, r²SCAN+rVV10 single point with Bader charges (16 atoms, 192 k-points, spin-polarised): 82 s on 16 vCPUs (AMD EPYC)."]}}